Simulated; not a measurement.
{"series": "Paramagnetic pairs with N on a site of O in wurtzite ZnO, at the charge +3", "what_changes": "its partner (a small v is a vacancy)", "about": "These values are gathered from the members' own records, and the series may have further members that aren't given here. A pair of members is compared in the methods that have both. The methods disagree on it if two put it in opposite orders, each by more than any stated margin, and it's otherwise too close to tell if one is within that margin. Signs are counted likewise. A percentage is null where the mean size is within the margin. Agreement between methods doesn't show that they're right.", "quantities": [{"quantity": "the principal hyperfine coupling of ¹⁷O, for the shell and along the axis where it's largest in HSE06, in MHz", "methods_and_checks": ["These are calculated by DFT in VASP, in HSE06, a dielectric-dependent PBE0, r²SCAN and PBEsol, all at HSE06's static structure, with no spin–orbit coupling. Even in the hybrids, a small isotropic part can be off by tens of per cent or more for that reason, as each record's tests on radicals show. Each cell has one k-point. For the same spin density a coupling goes as 1/S. Against measured couplings, HSE06's median error in size was 7% for nuclei other than transition-metal guests' own, which passed our check, and 39% for those, which missed it: d³ and d⁵ ions were too small, and the d⁷ and d⁸ ions of Co, Ni and Cu too large."], "members": [{"member": "Ag_Zn, S = 1/2", "HSE06": -116.0, "DD-PBE0": -115.0, "r²SCAN": -131.0, "PBEsol": -98.9}, {"member": "Cu_Zn, S = 1/2", "note": "has opposed spins; the PAW file's error in its metal's a is large", "HSE06": -96.4}]}, {"quantity": "the principal hyperfine coupling of ⁶⁷Zn, for the shell and along the axis where it's largest in HSE06, in MHz", "methods_and_checks": ["These are calculated by DFT in VASP, in HSE06, a dielectric-dependent PBE0, r²SCAN and PBEsol, all at HSE06's static structure, with no spin–orbit coupling. Even in the hybrids, a small isotropic part can be off by tens of per cent or more for that reason, as each record's tests on radicals show. Each cell has one k-point. For the same spin density a coupling goes as 1/S. Against measured couplings, HSE06's median error in size was 7% for nuclei other than transition-metal guests' own, which passed our check, and 39% for those, which missed it: d³ and d⁵ ions were too small, and the d⁷ and d⁸ ions of Co, Ni and Cu too large."], "members": [{"member": "Ag_Zn, S = 1/2", "HSE06": 5.07, "DD-PBE0": 5.22, "r²SCAN": 6.93, "PBEsol": 8.55}, {"member": "Cu_Zn, S = 1/2", "note": "has opposed spins; the PAW file's error in its metal's a is large", "HSE06": 6.63}]}]}